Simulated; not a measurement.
{"series": "Ordered monolayers: R–SO₃H → RSO₃* + H*; bare tetragonal SrTiO₃(001), SrO-ended; 3.30 molecules per nm²", "what_changes": "the tail", "about": "These values are gathered from the members' own records, and the series may have further members that aren't given here. A pair of members is compared in the methods that have both. The methods disagree on it if two put it in opposite orders, each by more than any stated margin, and it's otherwise too close to tell if one is within that margin. Signs are counted likewise. A percentage is null where the mean size is within the margin. Agreement between methods doesn't show that they're right.", "quantities": [{"quantity": "the energy of the equation, per molecule, in eV", "methods_and_checks": ["Plane-wave PAW DFT in VASP 6.6.1, at 0 K with no vibrations. rev-vdW-DF2 relaxed the structures, and r²SCAN+rVV10, optB88-vdW and BEEF-vdW are single points on those. This slab is thin: with four more planes, one layer's change of work function grew by 0.29 eV (12%), and the energy moved by at most 0.05 eV (4%). These calculations missed our marks against measured monolayers, as their changes of work function are off by 69 to 87%, mostly too negative, and their energies are unchecked. A second, harder search of 55 random layers found a packing over 0.1 eV lower for 3 of them, by up to 0.3 eV (16%). It moved their changes of work function, which depend strongly on the packing, by about 0.14 eV (12%) on average, and by up to 1.6 eV."], "members": [{"member": "R = butyl", "rev-vdW-DF2": -3.11, "r²SCAN+rVV10": -3.38, "optB88-vdW": -3.45, "BEEF-vdW": -2.97}, {"member": "R = phenyl", "rev-vdW-DF2": -3.08, "r²SCAN+rVV10": -3.34, "optB88-vdW": -3.39, "BEEF-vdW": -3.03}, {"member": "R = octyl", "rev-vdW-DF2": -3.37, "r²SCAN+rVV10": -3.62, "optB88-vdW": -3.81, "BEEF-vdW": -3.27}, {"member": "R = dodecyl", "rev-vdW-DF2": -3.7, "r²SCAN+rVV10": -3.95, "optB88-vdW": -4.29, "BEEF-vdW": -3.47}, {"member": "R = octadecyl", "rev-vdW-DF2": -4.24, "r²SCAN+rVV10": -4.48, "optB88-vdW": -5.04, "BEEF-vdW": -3.92}], "agreement": {"margin": 0.1, "all methods": {"on_each_member's_sign": {"agree": 5, "disagree": 0}, "on_each_pair's_order": {"agree": 9, "disagree": 0, "too_close_to_tell": 1}}, "r²SCAN+rVV10 against rev-vdW-DF2": {"on_each_member's_sign": {"agree": 5, "disagree": 0}, "on_each_pair's_order": {"agree": 9, "disagree": 0, "too_close_to_tell": 1}, "mean_difference": -0.254, "mean_absolute_difference_as_percent_of_the_mean_size": 7.3, "mean_absolute_difference_in_changes_between_members_as_percent_of_their_mean_size": 2.4}, "optB88-vdW against rev-vdW-DF2": {"on_each_member's_sign": {"agree": 5, "disagree": 0}, "on_each_pair's_order": {"agree": 9, "disagree": 0, "too_close_to_tell": 1}, "mean_difference": -0.496, "mean_absolute_difference_as_percent_of_the_mean_size": 14.2, "mean_absolute_difference_in_changes_between_members_as_percent_of_their_mean_size": 42.3}, "BEEF-vdW against rev-vdW-DF2": {"on_each_member's_sign": {"agree": 5, "disagree": 0}, "on_each_pair's_order": {"agree": 9, "disagree": 0, "too_close_to_tell": 1}, "mean_difference": 0.168, "mean_absolute_difference_as_percent_of_the_mean_size": 4.8, "mean_absolute_difference_in_changes_between_members_as_percent_of_their_mean_size": 23.0}}}, {"quantity": "the change of work function, in eV", "methods_and_checks": ["Plane-wave PAW DFT in VASP 6.6.1, at 0 K with no vibrations. rev-vdW-DF2 relaxed the structures, and r²SCAN+rVV10, optB88-vdW and BEEF-vdW are single points on those. This slab is thin: with four more planes, one layer's change of work function grew by 0.29 eV (12%), and the energy moved by at most 0.05 eV (4%). These calculations missed our marks against measured monolayers, as their changes of work function are off by 69 to 87%, mostly too negative, and their energies are unchecked. A second, harder search of 55 random layers found a packing over 0.1 eV lower for 3 of them, by up to 0.3 eV (16%). It moved their changes of work function, which depend strongly on the packing, by about 0.14 eV (12%) on average, and by up to 1.6 eV."], "members": [{"member": "R = butyl", "rev-vdW-DF2": 1.11, "r²SCAN+rVV10": 1.28, "optB88-vdW": 1.13, "BEEF-vdW": 1.22}, {"member": "R = phenyl", "rev-vdW-DF2": 0.91, "r²SCAN+rVV10": 1.06, "optB88-vdW": 0.92, "BEEF-vdW": 1.03}, {"member": "R = octyl", "rev-vdW-DF2": 1.38, "r²SCAN+rVV10": 1.55, "optB88-vdW": 1.4, "BEEF-vdW": 1.49}, {"member": "R = dodecyl", "rev-vdW-DF2": 1.17, "r²SCAN+rVV10": 1.34, "optB88-vdW": 1.19, "BEEF-vdW": 1.28}, {"member": "R = octadecyl", "rev-vdW-DF2": 1.18, "r²SCAN+rVV10": 1.34, "optB88-vdW": 1.2, "BEEF-vdW": 1.29}], "agreement": {"margin": 0.3, "all methods": {"on_each_member's_sign": {"agree": 5, "disagree": 0}, "on_each_pair's_order": {"agree": 1, "disagree": 0, "too_close_to_tell": 9}}, "r²SCAN+rVV10 against rev-vdW-DF2": {"on_each_member's_sign": {"agree": 5, "disagree": 0}, "on_each_pair's_order": {"agree": 1, "disagree": 0, "too_close_to_tell": 9}, "mean_difference": 0.164, "mean_absolute_difference_as_percent_of_the_mean_size": 14.3, "mean_absolute_difference_in_changes_between_members_as_percent_of_their_mean_size": null}, "optB88-vdW against rev-vdW-DF2": {"on_each_member's_sign": {"agree": 5, "disagree": 0}, "on_each_pair's_order": {"agree": 1, "disagree": 0, "too_close_to_tell": 9}, "mean_difference": 0.018, "mean_absolute_difference_as_percent_of_the_mean_size": 1.6, "mean_absolute_difference_in_changes_between_members_as_percent_of_their_mean_size": null}, "BEEF-vdW against rev-vdW-DF2": {"on_each_member's_sign": {"agree": 5, "disagree": 0}, "on_each_pair's_order": {"agree": 1, "disagree": 0, "too_close_to_tell": 9}, "mean_difference": 0.112, "mean_absolute_difference_as_percent_of_the_mean_size": 9.7, "mean_absolute_difference_in_changes_between_members_as_percent_of_their_mean_size": null}}}]}